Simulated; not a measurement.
{"subject": "a clean grain boundary", "material": "MoSi2 (C11b)", "boundary": "(1 1 10)[1-10] symmetric tilt boundary", "method": "Plane-wave PAW DFT in our DFT code, at 0 K, without vibrations or spin–orbit coupling. The cell is a periodic bicrystal of 96 atoms, with two equivalent boundaries about 12 Å apart. r²SCAN relaxed its atoms (to 0.01 eV/Å, from a shaken start in place of the program's test for saddles) and its third vector, with the other two held at r²SCAN's bulk lattice. The boundary's energy is the bicrystal's excess over the perfect crystal, on the same k-points in the plane. The work of separation is the energy to part one boundary into two faces in the same repeat, so it has no plastic work and no larger reconstruction. The faces are as the cut leaves them, and may keep part of the boundary. r²SCAN relaxed the faces on a coarser mesh, and their energy is on the bicrystal's. The values in PBEsol and RPBE are single points on r²SCAN's structures, scaled evenly to each method's own bulk volume. The bicrystal's mesh has 60 k-points, a Gaussian smearing of 0.15 eV is extrapolated to none, and the smooth cutoff's middle is 450 eV in r²SCAN, 450 eV in PBEsol and 450 eV in RPBE. The search for lower electronic states was on for these energies.", "search": "Potentials only proposed the structures. 892 trials, many with annealing, varied the grains' slide and the boundary's number of atoms, in repeats of up to 2 coincidence cells, at the crystal's own composition. Most ran on the learned potential NEP89, and the learned potential PET-MAD ranked the best. The first two searches, which were independent, ended on the same energy. r²SCAN relaxed 4 candidates, and this is the lowest that ended soundly, or the simplest within 0.003 J/m² plus 0.7% of it. The cut is the weakest that the potential found among 79 flat and wavy ones.", "lab_check": "Our energies of conducting compounds' boundaries have no lab check, as we found no usable measurement.", "our_tests": "These are of samples from all our crystals. Of 62 boundaries searched again, about three times as long and from other seeds, 4 fell by 3 to 5% in energy and no other by over 1%. In 30, grains 1.7 times as thick changed the energy by 1.3% on average (at most 6.5%), and the excess volume by 0.03 Å (10% of its mean). Relaxing 13 again, with no symmetry and the program's own tolerances and test for saddles, left 12 within 0.5%, while one grain of the other transformed. On six, VASP's r²SCAN was within 3% of our DFT code's in the work of separation, and in the energy within 4%, or 0.003 J/m² for a twin of 0.02.", "doubts": ["Its work of separation is an upper bound, as a larger repeat or a further search may find a weaker cut."], "geometry": {"relation": "The upper grain is the lower one turned by 180° about the boundary's normal.", "disorientation_deg": 38, "lower_grain's_directions": {"x": "[1-10]", "y": "[55-1]"}, "r²SCAN_lattice_constants_A": [3.202, 3.202, 7.818], "in_series": ["symmetric tilt about [1-10], at 38° (the tilt angle, which is 0° on (001))"]}, "boundary_energy_J_m2": {"r²SCAN": 2.257, "PBEsol": 2.22, "RPBE": 2.018}, "work_of_separation_J_m2": {"r²SCAN": 2.96, "PBEsol": 3.36, "RPBE": 2.54}, "agreement": "The methods agree on the sign of the boundary's energy, and span 11% of r²SCAN's value. The methods agree on the sign of the work of separation, and span 28% of r²SCAN's value.", "r²SCAN_form": {"about": "A bond joins unlike atoms within 3.28 Å, so any between like atoms go uncounted. An atom is disturbed if its nearest shells, of twelve or more atoms, lie, as a root mean square, over a tenth of the shortest bond from their places in either grain. A hole's radius is the distance from its middle to the nearest nucleus. Counts are for one boundary.", "excess_volume_A3_per_A2": 0.29, "repeat_in_coincidence_cells": 1, "repeat's_area_A2": 54.2, "the_boundary's_plane_is": "no mirror or glide plane", "disturbed_atoms_per_nm2": 36.9, "net_bonds_missing_per_nm2": 14.8, "bonds_cut_in_separation_per_nm2": 14.8, "shortest_distances_A": {"bicrystal": {"Mo–Mo": 3.08, "Mo–Si": 2.33, "Si–Si": 2.42}, "bulk": {"Mo–Mo": 3.2, "Mo–Si": 2.6, "Si–Si": 2.58}}, "roomiest_hole's_radius_A": {"bicrystal": 2.09, "bulk": 1.73}}, "r²SCAN_sites": {"about": "The 11 most disturbed of the boundary's unlike sites, and then the bulk's.", "columns": ["element", "height_over_the_boundary_A", "in_each_repeat", "bonds", "shortest_bond_A", "mean_bond_A", "voronoi_volume_A3", "bader_charge_e"], "rows": [["Si", 0.98, 2, 5, 2.33, 2.48, 13.4, -0.06], ["Mo", 0.55, 2, 8, 2.33, 2.54, 14.1, 0.08], ["Si", 0.08, 2, 4, 2.44, 2.58, 14.4, -0.11], ["Si", 1.03, 2, 3, 2.58, 2.61, 13.6, -0.02], ["Si", 1.37, 2, 6, 2.58, 2.71, 15.8, -0.13], ["Si", 2.28, 2, 4, 2.54, 2.58, 13.7, -0.15], ["Si", 1.66, 2, 4, 2.51, 2.59, 15.1, -0.06], ["Mo", 2.06, 2, 9, 2.4, 2.58, 13.8, 0.11], ["Mo", 2.73, 2, 9, 2.51, 2.6, 14.0, 0.18], ["Mo", 1.23, 2, 10, 2.44, 2.64, 13.7, 0.18], ["Si", 3.25, 2, 5, 2.57, 2.61, 13.1, -0.04], ["Mo", "bulk", null, 10, 2.6, 2.61, 13.3, 0.15], ["Si", "bulk", null, 5, 2.6, 2.61, 13.4, -0.08]]}, "r²SCAN_other_forms": [{"repeat_in_coincidence_cells": 1, "boundary_energy_J_m2": 2.555, "excess_volume_A3_per_A2": 0.46}, {"repeat_in_coincidence_cells": 2, "boundary_energy_J_m2": 2.56, "excess_volume_A3_per_A2": 0.39}], "r²SCAN_structure": {"about": "The relaxed bicrystal, in Cartesian Å. One boundary lies at z = 12.11, and the other at about 0.", "cell": [[4.528, 0.0, 0.0], [0.0, 11.976, 0.0], [0.0, 0.0, 24.219]], "atoms": ["Si 4.35 7.45 0.08", "Mo 4.08 4.96 0.55", "Si 1.66 9.54 0.98", "Si 4.36 2.44 1.03", "Mo 1.94 7.07 1.23", "Si 4.25 11.73 1.37", "Si 1.87 4.54 1.66", "Mo 4.06 9.18 2.06", "Si 1.98 1.88 2.28", "Si 4.16 6.64 2.51", "Mo 1.90 11.32 2.73", "Si 4.15 4.08 2.98", "Si 1.84 8.73 3.25", "Mo 4.21 1.51 3.43", "Si 1.90 6.17 3.72", "Si 4.17 10.92 3.93", "Mo 1.90 3.63 4.19", "Si 4.13 8.35 4.48", "Si 1.92 1.06 4.67", "Mo 4.16 5.77 4.97", "Si 1.89 10.48 5.18", "Si 4.17 3.21 5.43", "Mo 1.88 7.91 5.69", "Si 4.17 0.63 5.93", "Si 1.91 5.35 6.18", "Mo 4.14 10.06 6.42", "Si 1.90 2.77 6.68", "Si 4.15 7.48 6.92", "Mo 1.90 0.22 7.14", "Si 4.19 4.93 7.43", "Si 1.87 9.62 7.63", "Mo 4.16 2.36 7.92", "Si 1.91 7.04 8.18", "Si 4.16 11.80 8.39", "Mo 1.94 4.48 8.68", "Si 4.10 9.24 8.86", "Si 1.88 1.90 9.13", "Mo 4.16 6.64 9.38", "Si 1.90 11.33 9.60", "Si 4.24 4.11 9.83", "Mo 1.80 8.78 10.05", "Si 4.13 1.44 10.45", "Si 1.99 6.23 10.74", "Mo 4.20 10.90 10.88", "Si 2.10 3.55 11.08", "Si 3.92 8.42 11.13", "Mo 1.81 1.03 11.56", "Si 2.08 10.52 12.03", "Si 0.18 4.53 12.19", "Mo 0.45 7.02 12.66", "Si 2.87 2.44 13.09", "Si 0.17 9.53 13.14", "Mo 2.59 4.91 13.34", "Si 0.28 0.25 13.48", "Si 2.66 7.43 13.77", "Mo 0.46 2.79 14.17", "Si 2.55 10.10 14.39", "Si 0.36 5.34 14.62", "Mo 2.63 0.65 14.84", "Si 0.38 7.89 15.09", "Si 2.69 3.25 15.36", "Mo 0.32 10.47 15.54", "Si 2.63 5.81 15.83", "Si 0.35 1.06 16.04", "Mo 2.63 8.35 16.30", "Si 0.40 3.63 16.59", "Si 2.61 10.92 16.78", "Mo 0.36 6.21 17.08", "Si 2.64 1.49 17.29", "Si 0.36 8.76 17.54", "Mo 2.65 4.07 17.80", "Si 0.36 11.34 18.04", "Si 2.62 6.62 18.29", "Mo 0.39 1.92 18.53", "Si 2.63 9.20 18.79", "Si 0.38 4.49 19.03", "Mo 2.63 11.76 19.25", "Si 0.34 7.04 19.54", "Si 2.66 2.36 19.74", "Mo 0.37 9.62 20.03", "Si 2.62 4.93 20.29", "Si 0.37 0.18 20.50", "Mo 2.58 7.49 20.79", "Si 0.43 2.74 20.97", "Si 2.64 10.07 21.24", "Mo 0.36 5.34 21.49", "Si 2.63 0.65 21.71", "Si 0.29 7.87 21.94", "Mo 2.73 3.20 22.16", "Si 0.39 10.53 22.56", "Si 2.54 5.74 22.84", "Mo 0.33 1.08 22.99", "Si 2.43 8.43 23.19", "Si 0.61 3.55 23.24", "Mo 2.71 10.95 23.67", "Si 2.45 1.46 24.14"]}, "run_times": ["search for the boundary's low forms, on the learned potential NEP89 (in LAMMPS) and the learned potential PET-MAD, 2 runs: 564 to 907 s each on 16 vCPUs (AMD EPYC, Intel Xeon).", "r²SCAN relaxation of the bulk, in our DFT code (3 atoms): 138 s on 16 vCPUs (AMD EPYC).", "r²SCAN relaxation of one form of the boundary, with single points of it and of the perfect crystal, in our DFT code, 3 runs (96 atoms): 234 to 334 s each on 16 vCPUs (AMD EPYC).", "r²SCAN relaxation of one form of the boundary, with single points of it and of the perfect crystal, in our DFT code (192 atoms): 328 s on 32 vCPUs (AMD EPYC).", "r²SCAN single points of the bicrystal and the perfect crystal, in our DFT code, 2 runs (96 atoms): 506 to 691 s each on 16 vCPUs (AMD EPYC).", "search for the weakest cut, on the learned potential PET-MAD (96 atoms): 233 s on 16 vCPUs (AMD EPYC).", "r²SCAN relaxation and single point of the cleaved cell, in our DFT code (96 atoms): 587 s on 32 vCPUs (AMD EPYC).", "PBEsol relaxation of the bulk, in our DFT code (3 atoms): 99 s on 16 vCPUs (AMD EPYC).", "PBEsol single points of the bicrystal and the perfect crystal, in our DFT code (96 atoms): 303 s on 16 vCPUs (AMD EPYC).", "PBEsol single point of the cleaved cell, in our DFT code (96 atoms): 486 s on 32 vCPUs (AMD EPYC).", "RPBE relaxation of the bulk, in our DFT code (3 atoms): 151 s on 16 vCPUs (AMD EPYC).", "RPBE single points of the bicrystal and the perfect crystal, in our DFT code (96 atoms): 313 s on 16 vCPUs (AMD EPYC).", "RPBE single point of the cleaved cell, in our DFT code (96 atoms): 270 s on 32 vCPUs (AMD EPYC).", "r²SCAN single points of the bicrystal and the perfect crystal, in our DFT code (192 atoms): 616 s on 32 vCPUs (AMD EPYC)."]}